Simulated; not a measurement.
{"property": "segregation of a dopant, solute or vacancy to a planar fault", "host": "InP", "host_structure": "zinc-blende", "fault": "intrinsic stacking fault on (1 1 1)", "guest": "As on a site of In, neutral", "series": ["Guests on sites of In at the intrinsic stacking fault on (1 1 1) in zinc-blende InP"], "definition": "A segregation energy is that of the cell with the guest at a site, less that with it at the reference, 13.3 Å from the fault's middle. A negative one means that the fault binds the guest. The record is for this charge alone, which needn't be the stable one.", "method": "r²SCAN in VASP 6.6.1, with plane waves and PAW, in a fixed periodic cell of 192 sites, in which the faults lie 27 Å apart and the guest 14.6 Å from its images. The learned potential PET-MAD, which knows no charge, relaxed 20 starts, with the guest or its neighbours pushed off each site. r²SCAN relaxed every atom, from each ideal site, and from six pushes of the guest or a neighbour, shaken and without symmetry. It took the PAW files P, In and As, and our own optimiser moved the atoms. Any Bader charges are critic2's, on VASP's grid, and any moments are within the PAW spheres. The plane waves had a cutoff of 350 eV, with Gaussian smearing of 0.01 eV, and energies are taken to zero width. The k-mesh was 2×2×1, shifted off Γ. Each final structure was run with and without spin, unless it had closed shells and a gap of over 0.4 eV, and the lower state kept. HSE06 and PBEsol repeated the main sites as single points on r²SCAN's structures, at 350 and 350 eV. The structures were scaled by 0.998 for PBEsol, which brings the pure host to that functional's own volume. HSE06 began from r²SCAN's spin, at the one k-point (¼, ¼, ¼) and with a coarser grid for the orbitals, and its energies add r²SCAN's change from those to its own mesh and grid. There is no spin–orbit coupling, and no vibration or temperature. Neighbours are listed out to 3.14 Å, or to 1.22 times the nearest one's distance if that is more. The clean fault's and the perfect crystal's values are from smaller cells, with their own meshes and cutoffs.", "known_errors": "No segregation energy has been checked against a measurement. Wider or longer cells moved ten guests' energies by 0.003 eV (3%) on average, and at most by 0.019. A search with about three times the starts, and harder shakes, changed one of 32 cases drawn at random by over 0.01 eV: an interstitial H, by 0.08. None of those guests had a lone pair. Any checks and tests that are quoted were made in another program, our DFT code, on like cells. On 33 cases in semiconductors, the two programs' segregation energies differed on average by 0.005 eV (2%) in r²SCAN and 0.004 (2%) in HSE06, and at most by 0.04 of 1.5 eV.", "segregation_energy_on_the_site_nearest_the_fault's_middle_eV": {"r2SCAN": -0.07, "HSE06": -0.066, "PBEsol": -0.074}, "agreement": "The methods agree on the sign. They span 0.008, or 11% of their mean size.", "sites": [{"height_ang": 0.43, "segregation_energy_eV": {"r2SCAN": -0.07, "HSE06": -0.066, "PBEsol": -0.074}, "r2SCAN": {"without_the_guest": {"stacking": "hexagonal", "neighbours_ang": "3 P at 2.576, 1 P at 2.581"}, "neighbours_ang": "3 P at 2.551, 1 P at 2.562", "move_off_the_site_ang": 0.02, "bader_charge_e": 0.4, "gap_on_a_mesh_that_misses_the_band_edges_eV": 1.07}}, {"height_ang": -3.01, "segregation_energy_eV": {"r2SCAN": -0.014, "HSE06": -0.015, "PBEsol": -0.014}, "r2SCAN": {"without_the_guest": {"stacking": "hexagonal", "neighbours_ang": "3 P at 2.576, 1 P at 2.581"}, "neighbours_ang": "2 P at 2.543, 1 P at 2.547, 1 P at 2.582", "move_off_the_site_ang": 0.0, "bader_charge_e": 0.4, "gap_on_a_mesh_that_misses_the_band_edges_eV": 1.06}}, {"height_ang": 3.87, "segregation_energy_eV": {"r2SCAN": -0.048}, "r2SCAN": {"without_the_guest": {"stacking": "cubic", "neighbours_ang": "4 P at 2.574"}, "neighbours_ang": "1 P at 2.533, 3 P at 2.556", "move_off_the_site_ang": 0.02, "bader_charge_e": 0.4, "gap_on_a_mesh_that_misses_the_band_edges_eV": 1.04}}, {"height_ang": 10.73, "segregation_energy_eV": {"r2SCAN": -0.002}, "r2SCAN": {"without_the_guest": {"stacking": "cubic", "neighbours_ang": "4 P at 2.575"}, "neighbours_ang": "3 P at 2.548, 1 P at 2.553", "move_off_the_site_ang": 0.0, "bader_charge_e": 0.4, "gap_on_a_mesh_that_misses_the_band_edges_eV": 1.05}}, {"height_ang": -13.32, "role": "the reference", "stands_at_eV": 0.0, "r2SCAN": {"without_the_guest": {"stacking": "cubic", "neighbours_ang": "4 P at 2.575"}, "neighbours_ang": "4 P at 2.550", "move_off_the_site_ang": 0.0, "bader_charge_e": 0.4, "gap_on_a_mesh_that_misses_the_band_edges_eV": 1.07}}], "change_in_the_fault's_energy_for_each_percent_of_those_sites_mJ_per_m2": {"about": "It's an estimate for dilute guests spread at random, with no segregation. One part sums the energies on the 3 atomic planes of In nearest the fault, and is uncertain by about 0.2, from the reference alone. The other is from the fault's own stress, as each per cent changes the lattice by −0.002%, taken as alike along all axes.", "r2SCAN": -1.4, "its_parts": {"from_the_sites": -1.4, "from_the_lattice": 0.0}}, "relaxation_volume_at_the_reference_from_the_cell's_pressure_r2SCAN_ang3": -0.4, "clean_fault_r2SCAN": {"energy_mJ_per_m2": 17.8, "expansion_along_the_normal_ang": 0.016, "volume_for_each_site_ang3": 26.3}, "perfect_crystal_r2SCAN": {"space_group": "F-43m (216)", "unstrained_cell_to_which_the_indices_refer": {"a_ang": 5.946, "b_ang": 5.946, "c_ang": 5.946, "alpha": 90.0, "beta": 90.0, "gamma": 90.0}, "bulk_modulus_at_fixed_shape_and_sites_GPa": 70, "unstrained_gap_on_its_own_denser_mesh_eV": 0.94}, "structures_r2SCAN": {"about": "The atoms are those nearest the guest, in Å from it, with z along the fault's normal.", "cell_ang": [[12.614, -7.283, 0.0], [0.0, 14.566, 0.0], [0.0, 0.0, 27.482]], "at_a_height_of_0.43_ang": ["As 0.000 0.000 0.000", "P 2.087 -1.204 -0.835", "P 0.002 2.410 -0.837", "P -2.088 -1.206 -0.837", "P 0.001 0.000 2.562", "In -2.102 -1.214 -3.420", "In 2.104 -1.213 -3.419", "In 0.002 2.428 -3.421", "In -2.102 3.636 0.016", "In 2.098 -3.640 0.017", "In -2.098 -3.640 0.016", "In -4.202 0.002 0.016", "In 2.105 3.638 0.016", "In 4.203 0.003 0.016", "In -2.099 -1.213 3.439", "In 0.001 2.425 3.440", "In 2.102 -1.213 3.440", "P 0.001 0.000 -4.286"], "at_the_reference": ["As 0.000 0.000 0.000", "P 2.082 1.202 -0.851", "P -0.002 -2.404 -0.851", "P -2.083 1.201 -0.849", "P -0.002 0.001 2.551", "In 4.198 -0.002 0.000", "In 2.100 -3.635 0.000", "In 2.097 3.638 0.000", "In 2.100 -1.213 3.427", "In -2.104 -1.213 3.427", "In -0.002 2.428 3.427", "In -2.099 1.211 -3.430", "In -2.099 3.638 0.000", "In 2.098 1.211 -3.431", "In -2.103 -3.636 0.000", "In -0.001 -2.424 -3.431", "In -4.201 -0.002 0.000"]}, "run_times": ["r²SCAN relaxation of the perfect crystal, in VASP (2 atoms): 128 s on 16 vCPUs (AMD EPYC).", "r²SCAN relaxation of a fault, with single points of it and of the perfect crystal, in VASP (16 atoms): 157 s on 32 vCPUs (AMD EPYC).", "a search of a guest's sites and forms on the learned potential PET-MAD (192 atoms): 60 s on 16 vCPUs (Intel Xeon).", "r²SCAN runs of the wide cell without a guest, in VASP, 2 runs (192 atoms): 543 to 2,124 s each on 32 vCPUs (AMD EPYC, Intel Xeon).", "r²SCAN relaxation and single point of a guest at one site, in VASP, 35 runs (192 atoms): 1,407 to 4,358 s each on 32 vCPUs (AMD EPYC, Intel Xeon).", "HSE06 single points on r²SCAN's structures, in VASP, 3 runs (192 atoms): 2,452 to 3,767 s each on 32 vCPUs (AMD EPYC, Intel Xeon).", "PBEsol search for the perfect crystal's volume, in VASP (2 atoms): 20 s on 16 vCPUs (AMD EPYC).", "PBEsol single points on r²SCAN's structures, in VASP, 3 runs (192 atoms): 288 to 366 s each on 32 vCPUs (AMD EPYC)."]}